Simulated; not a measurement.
{"film": "amorphous In–Ga–Zn oxide (In:Ga:Zn = 3:2:1)", "defect": "a doubly ionised oxygen vacancy", "series": "Oxygen vacancies in whole cells of amorphous In–Ga–Zn oxides, from film to film", "method": "Plane-wave PAW DFT in our DFT code, at the one k-point (¼, ¼, ¼) and at the film's own fixed lattice. r²SCAN found the structures, with the middle of a smooth cutoff at 330 eV in the searches and then at 540 eV. HSE06, DD-PBE0 and HISS are single points at those structures, at 510 eV. DD-PBE0 has 1/ε∞ = 0.267 of exact exchange, by the film's calculated ε∞, and HISS is a double range-separated hybrid. An even number of electrons was relaxed without spin, and then tested for a lower magnetic state in r²SCAN, but not in the hybrids. \"HSE06, relaxed\" has each structure converged again in HSE06. The search alone was at the k-point (½, ½, ½). A site is named by the metals about its O in the perfect film. A vacancy's site is the O's place that is left over when all O are matched to those by the least movement. The vacancy was relaxed at every O, and again with each near O halfway into it. Further starts came from a learned potential, which relaxed nine hard shakes at every O, and annealed the 16 lowest sites for 16 ps at up to 900 K. The neutral vacancy was relaxed at every O and about the lowest ionised forms, with metals drawn together, but had no anneal of its own, which may raise the level. A neutral form counts only if it keeps its electrons, though one that gives them to the conduction band may lie lower. A minimum or a hop wasn't kept if its atoms that move over 0.5 Å (16 or more, for a neutral form) form a chain across the cell, and so join their own images. A glass can relax for good when it's disturbed. So at low or limiting minima the defect was undone and the film relaxed, and any gain of over 0.05 eV was added back there, and at each minimum that is nearer to that film than to the first. That test can miss a gain, so a low site may still owe some of its depth to one. It can also find a gain that a form hadn't taken, which puts that form too high. A vacancy's O was put back in its own place and in other holes, 24 of them for the lowest sites. Hops between those minima were then tried in rounds, the likeliest to carry the flow first, by nudged elastic bands, and each saddle was converged and relaxed down both sides. It gets the lesser of their gains, and lies no lower than either. A converged elastic band also joins its own ends, at its top, and a low one that failed to was run longer, with twice the images. A band can step over a narrow saddle or a gain, or pass through a minimum or a hop that spans the cell, and so may join its ends too low. A minimum's chain across the cell was counted from the first film. But once the search had ended, up to two refused minima of charge +2 were tested further, if they lay over 0.05 eV under the lowest and had no chain as counted from a film that had relaxed for good. Each was kept if it stayed that low after more tests for a gain, and also after allowing for its change against plain vacancies in a cell four times as large. A gain that those tests found was also added back at any kept minimum that is nearer to its film than to every earlier one. The long-range barrier is the top of the lowest way that was found from a site to its own periodic image, over the cell's lowest site, without the zero-point energy. The diffusivity D is that of one defect in equilibrium on the whole periodic network, as the mean of three axes. The search aims at the lowest way in any direction, so D is often that of one channel, which repeats from cell to cell. Rates are from harmonic transition-state theory with quantum modes and no thermal expansion, times Skodje and Truhlar's tunnelling factor for a parabolic barrier. A prefactor is one saddle's rate divided by exp(−barrier/kT), so it includes the zero-point energy, which the barrier leaves out. Every method's rate has r²SCAN's prefactor, in which any other mode within 15 cm⁻¹ of zero counts as 15. The modes are the whole cell's, at the search's settings. A site's share of the time includes its vibrations' free energy, and a rate from the lowest site counts only for that site's share. Only the sites and saddles that matter most were converged at 540 eV, and have their own hybrids and modes. The rest keep the search's energies, moved as those moved on average, though a hybrid can reorder them by a few tenths of an eV. A linear fit of ours, of the hybrids' energies to interatomic distances, then picked any further minima of charge +2 that a hybrid might put under the lowest, and up to three of those were converged too. One was passed over if it lay in another relaxed film, or if its own or a neighbour's undoing showed a gain in r²SCAN, or by that fit one of over half its depth in a hybrid. No value is the fit's. It also picked saddles to converge, where their assumed heights made a hybrid's way across seem too low or too high. A step's free energy is never taken as lower than that of either end. Where unconverged minima more than halved D in that way, the weightiest were converged too. A missed hop would make D too low, and a missed deeper site too high. A real film also has rarer and deeper sites than one cell, and other defects that trap, so fewer defects should move more slowly there. A formation energy has the Fermi level at the same method's conduction edge, with the atoms at rest, counts O from ½O₂ and H from ½H₂, and has Kumagai and Oba's correction for a charge's images, as the mean over the cell's converged structures at that charge. The level is the Fermi level at which the lowest forms that were found at the two charges tie, wherever they lie in the cell. It's counted from that edge, so one in the gap is negative. D is the vacancy's, as the net flow of O that it carries, and not a tracer's. D at the edge is for the Fermi level at the conduction edge, if the ionised vacancy freely becomes the cell's lowest neutral one, which is assumed not to move. That one's hops would raise it, and a lower neutral form would lower it. It leaves out the charge +1, and the change in vibrations between those two. In, Ga and Zn count as bonded to O within 2.65, 2.35 and 2.5 Å, and to H within 2.45, 2.2 and 2.25. A bond to O is broken or made if it passes that by 0.15 Å on both sides.", "film's_making": "The film is modelled by 8 cubic, periodic and stoichiometric cells of 174 atoms, with no surface and no hydrogen of their own. A learned potential cooled each from a melt, at 10 K/ps from 1,900 to 700 K, at no pressure. r²SCAN relaxed the cells to zero pressure, though a cube keeps a shear stress of about 1 GPa, and aged them: it put a vacancy (neutral, and +2) or a proton at each O, or a hydride beside each metal atom, relaxed, undid that and relaxed again, and kept any form that was over 0.04 eV lower with no O–O or metal–metal bond. A wider search can still find lower ones. A sputtered or ALD film isn't made so, and its structure may differ.", "known_errors": "An ionised vacancy's change fills much of so small a cell, so one cell's figures are rough. In six cells of different compositions, r²SCAN's search went on with more starts at every O, about 65% more hops and a longer anneal at 1,000 K. That found a lower way across in three, by 0.10 to 0.32 eV, and moved the barrier by 0.13 eV (root mean square; 9%) and D at 300 °C by 0.9 of a decade. In 12 cells the lowest site and the two weightiest saddles were converged again in a cell eight times as large, in r²SCAN at the lower cutoff and with no new search. The heights of 19 saddles moved by 0.27 eV (root mean square; 19% of the mean barrier), and by up to 0.8, while 5 didn't converge. None of those cells was of lowered density. A minimum that is nearer to several relaxed films than to the first takes the greatest of their gains, which may be too much. At the search's own sites every method takes r²SCAN's gain, which the lowest has in about a third of the cells. Some of a site's depth in a hybrid may be a gain of the film's that r²SCAN lacks. The remaining tests were of single hops in such films. At the full cutoff and with opposite finite differences, 12 hops' r²SCAN prefactors moved by 0.08 of a decade (root mean square; 20%), but the harmonic approximation itself wasn't tested. At the same structures, 31 r²SCAN barriers differed in VASP by 0.05 eV (root mean square; 6%). Against the RPA at the same structures, 36 barriers of defects with H were on average 12% lower in r²SCAN, and 7 to 8% in HSE06 and DD-PBE0, while HISS's scattered by 12%. For 24 of bare vacancies, the root mean square difference was 5% in HSE06 and DD-PBE0, 10% in r²SCAN and 14% in HISS.", "lab_check": "We found no measured barrier or rate that is known to be this defect's, so these values are unchecked. Models of films' anneals and transistors' drift that were built on like calculations have missed their tests against measurements.", "cell": {"name": "cell 2", "atoms": "In36 Ga24 Zn12 O102", "side_Å": 13.08, "film's_density_g/cm³": 6.15, "defects_per_cm³": "4e+20"}, "search": "764 relaxations and 630 tried hops gave 517 minima and 301 saddles that were kept. Of those, 8 sites and 15 tops were converged at 540 eV and kept, which in r²SCAN at 300 °C have 98% of the defect's time and 81% of the resistance. The main ones are given.", "lowest_sites": [{"site": "O 134 (In2GaZn)", "film's_change": {"furthest_move": "O by 1.20 Å", "move_over_0.5_Å": "10 O, 2 In, 2 Ga and 1 Zn", "bonds_broken": "4 In–O, 3 Ga–O and 2 Zn–O", "bonds_made": "5 In–O, 2 Ga–O and 2 Zn–O"}, "over_the_lowest_eV": {"r²SCAN": 0.0, "HSE06": 0.0, "DD-PBE0": 0.0, "HISS": 0.0, "HSE06, relaxed": 0.0}, "share_of_the_defect's_time_in_r²SCAN": {"100 °C": "6%", "400 °C": "1%"}, "notes": ["Here or in a minimum beside it the film itself has relaxed for good, for which 0.32 eV, from the search, was added to every method's energy."]}, {"site": "O 134 (In2GaZn)", "film's_change": {"furthest_move": "O by 1.29 Å", "move_over_0.5_Å": "10 O, 2 In, 3 Zn and 3 Ga", "bonds_broken": "6 In–O, 4 Ga–O and 3 Zn–O", "bonds_made": "7 In–O, 2 Ga–O and 3 Zn–O"}, "over_the_lowest_eV": {"r²SCAN": 0.05, "HSE06": 0.04, "DD-PBE0": 0.03, "HISS": 0.03, "HSE06, relaxed": 0.05}, "share_of_the_defect's_time_in_r²SCAN": {"100 °C": "1%", "400 °C": "0%"}, "notes": ["Here or in a minimum beside it the film itself has relaxed for good, for which 0.32 eV, from the search, was added to every method's energy."]}, {"site": "O 134 (In2GaZn)", "film's_change": {"furthest_move": "In by 1.32 Å", "move_over_0.5_Å": "1 In, 3 O and 1 Zn", "bonds_broken": "2 In–O and 1 Zn–O", "bonds_made": "2 In–O, 1 Ga–O and 1 Zn–O"}, "over_the_lowest_eV": {"r²SCAN": 0.13, "HSE06": 0.27, "DD-PBE0": 0.3, "HISS": 0.56, "HSE06, relaxed": 0.28}, "share_of_the_defect's_time_in_r²SCAN": {"100 °C": "35%", "400 °C": "27%"}}, {"site": "O 106 (In4)", "film's_change": {"furthest_move": "In by 2.78 Å", "move_over_0.5_Å": "1 In, 16 O and 1 Ga", "bonds_broken": "5 In–O, 3 Ga–O and 3 Zn–O", "bonds_made": "6 In–O, 3 Ga–O and 1 Zn–O"}, "over_the_lowest_eV": {"r²SCAN": 0.18, "HSE06": 0.39, "DD-PBE0": 0.45, "HISS": 0.82, "HSE06, relaxed": 0.36}, "share_of_the_defect's_time_in_r²SCAN": {"100 °C": "47%", "400 °C": "63%"}}], "lowest_way_across_in_r²SCAN": {"steps": 13, "sites": "O 127 (In2GaZn), O 136 (In2Ga), O 156 (Ga2Zn), O 134 (In2GaZn), O 148 (InGa2Zn), O 137 (In3Ga), O 106 (In4), O 98 (In3Zn), O 126 (Ga2Zn), O 127 (In2GaZn)"}, "limiting_steps": [{"step": "O moves into the vacancy", "top": "a saddle", "sites": ["In4", "InGaZn"], "O_moves_Å": 2.18, "film's_change": {"furthest_move": "O by 2.18 Å", "move_over_0.5_Å": "5 O, 3 In, 1 Ga and 1 Zn", "bonds_broken": "3 In–O and 1 Ga–O", "bonds_made": "7 In–O, 1 Ga–O and 1 Zn–O"}, "moving_O's_metals": "Zn at 1.82 Å (4 O), In at 2.08 Å (5 O)", "atoms_within_3.5_Å_of_the_moving_O_xyz": "O 0.00 0.00 0.00; Zn 0.07 1.74 -0.56; In 1.75 -1.03 -0.45; O 0.68 -2.35 1.12; O 0.24 0.99 2.67; O -2.08 -1.19 1.61; O 0.94 -1.50 -2.31; Ga -1.17 -2.59 0.78; In 0.78 -0.99 2.70; Ga -3.00 -0.12 0.34; O -0.63 1.62 -2.57; O 3.06 0.54 0.12", "imaginary_wavenumber_cm⁻¹": 52, "over_the_lowest_site_eV": {"r²SCAN": 1.45, "HSE06": 1.64, "DD-PBE0": 1.67, "HISS": 1.89, "HSE06, relaxed": 1.64}, "prefactor_from_r²SCAN's_lowest_site_THz": {"100 °C": 1600.0, "200 °C": 1500.0, "300 °C": 1400.0, "400 °C": 1400.0}, "share_of_the_network's_resistance_in_r²SCAN": {"100 °C": "31%", "400 °C": "35%"}}, {"step": "the film rearranges about the defect", "top": "a saddle", "sites": ["In2GaZn"], "O_moves_Å": 1.13, "film's_change": {"furthest_move": "O by 1.13 Å", "move_over_0.5_Å": "1 O, 2 Ga and 1 In", "bonds_broken": "2 In–O and 2 Ga–O", "bonds_made": "2 In–O, 2 Ga–O and 1 Zn–O"}, "moving_O's_metals": "In at 2.00 Å (5 O), In at 2.10 Å (6 O)", "imaginary_wavenumber_cm⁻¹": 114, "over_the_lowest_site_eV": {"r²SCAN": 1.33, "DD-PBE0": 1.43, "HSE06, relaxed": 1.4}, "prefactor_from_r²SCAN's_lowest_site_THz": {"100 °C": 38.0, "200 °C": 40.0, "300 °C": 41.0, "400 °C": 42.0}, "share_of_the_network's_resistance_in_r²SCAN": {"100 °C": "22%", "400 °C": "5%"}, "sets_the_barrier_in": ["r²SCAN", "HSE06", "DD-PBE0"]}, {"step": "O moves into the vacancy", "top": "a saddle", "sites": ["In2Ga", "In2GaZn"], "O_moves_Å": 1.61, "film's_change": {"furthest_move": "O by 1.61 Å", "move_over_0.5_Å": "2 O", "bonds_broken": "1 Ga–O", "bonds_made": "2 In–O"}, "moving_O's_metals": "Zn at 1.96 Å (4 O), In at 2.10 Å (5 O), In at 2.45 Å (5 O)", "imaginary_wavenumber_cm⁻¹": 125, "over_the_lowest_site_eV": {"r²SCAN": 1.27, "HSE06": 1.35, "DD-PBE0": 1.36, "HSE06, relaxed": 1.33}, "prefactor_from_r²SCAN's_lowest_site_THz": {"100 °C": 48.0, "200 °C": 50.0, "300 °C": 51.0, "400 °C": 52.0}, "share_of_the_network's_resistance_in_r²SCAN": {"100 °C": "21%", "400 °C": "9%"}}, {"step": "the film rearranges about the defect", "top": "a saddle", "sites": ["In2GaZn"], "O_moves_Å": 0.75, "film's_change": {"furthest_move": "O by 0.90 Å", "move_over_0.5_Å": "2 O and 1 Ga", "bonds_broken": "1 In–O, 1 Ga–O and 1 Zn–O", "bonds_made": "1 Ga–O and 2 Zn–O"}, "moving_O's_metals": "Ga at 1.88 Å (4 O), Ga at 1.92 Å (4 O), In at 2.14 Å (6 O)", "imaginary_wavenumber_cm⁻¹": 98, "over_the_lowest_site_eV": {"r²SCAN": 1.09, "HSE06": 1.33, "DD-PBE0": 1.37, "HSE06, relaxed": 1.34}, "prefactor_from_r²SCAN's_lowest_site_THz": {"100 °C": 770.0, "200 °C": 570.0, "300 °C": 490.0, "400 °C": 440.0}, "share_of_the_network's_resistance_in_r²SCAN": {"100 °C": "0%", "400 °C": "0%"}, "sets_the_barrier_in": ["HISS"]}, {"step": "one O shifts, by under 1.5 Å", "top": "a saddle", "sites": ["InGa2", "In3Zn"], "O_moves_Å": 1.06, "film's_change": {"furthest_move": "O by 1.06 Å", "move_over_0.5_Å": "1 O", "bonds_broken": "1 In–O and 1 Zn–O", "bonds_made": "1 Ga–O and 1 Zn–O"}, "moving_O's_metals": "In at 2.08 Å (6 O), In at 2.10 Å (6 O), Zn at 2.41 Å (5 O), In at 2.57 Å (6 O)", "imaginary_wavenumber_cm⁻¹": 132, "over_the_lowest_site_eV": {"r²SCAN": 1.3, "HSE06": 1.39, "DD-PBE0": 1.39, "HSE06, relaxed": 1.4}, "prefactor_from_r²SCAN's_lowest_site_THz": {"100 °C": 200.0, "200 °C": 230.0, "300 °C": 250.0, "400 °C": 260.0}, "share_of_the_network's_resistance_in_r²SCAN": {"100 °C": "0%", "400 °C": "0%"}, "sets_the_barrier_in": ["HSE06, relaxed"]}], "long-range_barrier_eV": {"r²SCAN": 1.33, "HSE06": 1.42, "DD-PBE0": 1.43, "HISS": 1.69, "HSE06, relaxed": 1.4}, "its_range_across_methods": {"eV": 0.36, "percent_of_their_mean": 25}, "that_barrier_plus_the_lowest_site's_formation_energy_eV": {"r²SCAN": 2.91, "HSE06": 3.01, "DD-PBE0": 3.76, "HISS": 4.09, "HSE06, relaxed": 3.08}, "plainly_relaxed_vacancies_over_the_lowest_site_in_r²SCAN_eV": {"least": 0.19, "median": 1.44}, "level_(+2/0)_between_the_lowest_forms,_from_the_conduction_edge_eV": {"r²SCAN": 0.11, "HSE06": -0.04, "DD-PBE0": -0.38, "HISS": -0.26, "HSE06, relaxed": -0.08}, "diffusivity": {"100 °C": {"log10_of_D_in_cm²/s": {"r²SCAN": -19.4, "HSE06": -19.7, "DD-PBE0": -19.9, "HISS": -22.3}, "range_in_decades": 2.9, "log10_of_D_at_the_edge": {"r²SCAN": -19.4, "HSE06": -20.6, "DD-PBE0": -30.1, "HISS": -29.2, "HSE06, relaxed": -21.6}}, "200 °C": {"log10_of_D_in_cm²/s": {"r²SCAN": -15.6, "HSE06": -15.6, "DD-PBE0": -15.8, "HISS": -17.6, "HSE06, relaxed": -15.6}, "range_in_decades": 2.0, "log10_of_D_at_the_edge": {"r²SCAN": -15.6, "HSE06": -16.3, "DD-PBE0": -23.8, "HISS": -23.0, "HSE06, relaxed": -17.0}}, "300 °C": {"log10_of_D_in_cm²/s": {"r²SCAN": -13.2, "HSE06": -13.1, "DD-PBE0": -13.1, "HISS": -14.5, "HSE06, relaxed": -13.1}, "range_in_decades": 1.4, "log10_of_D_at_the_edge": {"r²SCAN": -13.2}}, "400 °C": {"log10_of_D_in_cm²/s": {"r²SCAN": -11.5, "HSE06": -11.4, "DD-PBE0": -11.3, "HISS": -12.4, "HSE06, relaxed": -11.4}, "range_in_decades": 1.0, "log10_of_D_at_the_edge": {"r²SCAN": -11.5, "HSE06": -11.6, "DD-PBE0": -16.6, "HISS": -16.1, "HSE06, relaxed": -11.9}}}, "Arrhenius_fit_of_D": {"activation_energy_eV": {"r²SCAN": 1.31, "HSE06": 1.38, "DD-PBE0": 1.41, "HISS": 1.65, "HSE06, relaxed": 1.36}, "log10_of_D0_in_cm²/s": {"r²SCAN": -1.7, "HSE06": -1.0, "DD-PBE0": -0.7, "HISS": 0.0, "HSE06, relaxed": -1.1}}, "notes": ["In the search, the defect was undone at 47 minima of charge +2, and gains of up to 0.32 eV were added back at 12 of all 517. Without that, r²SCAN's barrier in the search would be 1.66 eV and not 1.34.", "Of the minima that held D down, 1 was converged and kept.", "At 3 of the converged sites and tops the run in relaxed HSE06 failed or moved away, so the HSE06 single point stands in, plus the others' mean change on relaxing."], "run_times": ["rough r²SCAN relaxations of a search, in our DFT code, 187 runs (174 atoms): 60 to 1,448 s each on 4 vCPUs (AMD EPYC, Intel Xeon).", "rough r²SCAN searches for saddles, from guesses or nudged elastic bands, with their descents, in our DFT code, 450 runs (173 atoms): 111 to 9,137 s each on 4 vCPUs (AMD EPYC, Intel Xeon).", "rough r²SCAN nudged elastic bands with twice the images, and their saddles and descents, in our DFT code, 5 runs (173 atoms): 688 to 2,394 s each on 8 vCPUs (AMD EPYC, Intel Xeon).", "r²SCAN relaxation and single point, in our DFT code, 10 runs (173 atoms): 185 to 563 s each on 8 vCPUs (AMD EPYC, Intel Xeon).", "single points in HSE06, DD-PBE0, HISS, with the search for lower states, in our DFT code, 23 runs (173 atoms): 40 to 71 s each on one H100.", "HSE06 relaxation and single point, in our DFT code, 10 runs (173 atoms): 24 to 33 s each on one H100.", "the whole cell's rough r²SCAN force constants, by finite differences, in our DFT code, 21 runs (173 atoms): 138 to 213 s each on one H100.", "r²SCAN saddle search and single point, in our DFT code, 13 runs (173 atoms): 224 to 700 s each on 8 vCPUs (AMD EPYC, Intel Xeon).", "HSE06 saddle search and single point, in our DFT code, 13 runs (173 atoms): 29 to 56 s each on one H100.", "the molecule O₂ in each method, in our DFT code (2 atoms): 291 s on 8 vCPUs (AMD EPYC)."]}